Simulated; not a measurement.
{"formula": "LaFeN3", "space_group": "P-1", "property": "pair of antisites", "of": {"defect": "Fe and La on each other's sites", "charge": 0}, "method": {"name": "r²SCAN supercell, relaxed in a fixed cell", "program": "dft", "known_error": "It wasn't checked against measurement; in our tests larger cells changed it by up to 0.52 eV, and may change it by more where the two atoms aren't neighbours or leave their sites."}, "notes": ["The remaining notes are on the crystal's structure and ground state.", "r²SCAN can give a metal moments that are too large, or that the real one lacks, and can choose the wrong order."], "caution": "The crystal's structure or ground state is in some doubt; see the notes after the results.", "values": {"energy_to_exchange_two_nearby_atoms_eV": null}, "structure": {"cell": {"a": 4.065, "b": 5.432, "c": 6.404, "alpha": 72.73, "beta": 82.2, "gamma": 79.83}, "sites": [["La", "2i", 0.2243, 0.1717, 0.2332], ["Fe", "2i", 0.3606, 0.3914, 0.6682], ["N", "2i", 0.0026, 0.2925, 0.8445], ["N", "2i", 0.3, 0.7291, 0.0871], ["N", "2i", 0.3612, 0.7465, 0.5422]], "relaxed_in": "r²SCAN", "starting_structure": "a guess, made by putting other elements into another crystal's structure, and relaxing or resizing it with learned potentials"}, "ground_state": {"method": "r²SCAN", "program": "dft", "energy_above_hull_meV_per_atom": 150, "magnetic_order": "antiferromagnetic"}, "notes_on_the_results": {"notes": ["Its energy isn't settled. Of the 31 atoms over 5.0 Å away, it moves 2 by more than the 0.5 Å that is allowed. The largest such move is Fe's 0.56 Å, so the supercell may be too small for it, or the crystal unstable. With both atoms back on their own sites, the supercell doesn't return to the crystal's state, but stays 0.26 eV above it. In a supercell of 80 atoms that repeats every 9.6 Å, the calculation gave 3.27 eV for the exchange of Fe–La (3.19 Å). Relaxed again without the swap, the supercell stays 0.26 eV above the undistorted crystal, so the swap is set against the undistorted one, with only 0.05 eV taken off for that. The cell's net moment changed by 1.84 μB. A lone swap's energy in this crystal may be very different, so nothing here counts as a value. A learned potential (PET-OMat) gave DFT its first guess. Fe–La (3.15 Å) doesn't count, since on relaxing one of the two atoms goes back to its own site.", "The remaining notes are on the crystal's structure and ground state.", "The crystal's relaxation began in space group C2/m with 10 atoms in the primitive cell, and didn't keep that symmetry.", "The pattern of the opposed spins is in doubt, since the order that was lowest in rougher runs seems to lack a change of structure by which the ground state gained.", "Against the structure on which the magnetic orders were first compared, the lowest one's relaxation strains the crystal by up to 13.3% and shifts atoms by up to 0.45 Å.", "The ground state's bands, in r²SCAN, touch or overlap only slightly, and that functional can close a real gap."]}, "run_times": {"this_property": ["The learned potential PET-OMat, relaxations of a supercell with an antisite pair (80 atoms, 5 defect positions): 93 s on 16 vCPUs (Intel Xeon).", "r²SCAN relaxation in a fixed cell, 9 runs (80 atoms, 18 k-points, spin-polarised): from 3.5 min (7 steps) to 16 min (10 steps) on 16 vCPUs, summing to 65 min.", "r²SCAN single point, 10 runs (spin-polarised): from 7 s (20 atoms, 72 k-points) to 6.0 min (80 atoms, 18 k-points) on 16 vCPUs, summing to 24 min.", "r²SCAN single point, 2 runs (80 atoms, 144 k-points, spin-polarised): 7.3 to 9.8 min each on 32 vCPUs.", "Together these used 33 vCPU-hours.", "Its runs, timed or not, include those on the perfect crystal."]}}